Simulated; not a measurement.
{"property": "how strain changes a point defect's energies", "host": "β-Ga2O3", "formula": "Ga2O3", "defect": "Ir on a site of Ga", "symbol": "Ir_Ga", "method": "Plane-wave PAW DFT, in a supercell of 170 sites with one k-point away from Γ, Gaussian smearing of 0.01 eV and no symmetry, at 0 K and without vibrations, dispersion or spin–orbit coupling. Each charge starts from its own lowest site, structure and spin, which a search of many sites, rebonded shapes and random moves had found in r²SCAN and HSE06, without strain. HSE06 relaxed the atoms to 0.005 eV/Å without strain, and to 0.01 at each strain of the series. DD-r²SCAN and r²SCAN each moved the atoms again, without strain. Each method has its own lattice and elastic constants, and its cutoff's middle is 510 eV in HSE06, 570 eV in DD-r²SCAN and 570 eV in r²SCAN. DD-r²SCAN is a dielectric-dependent global hybrid on r²SCAN, whose 26.5% of exact exchange is the inverse of r²SCAN's optical permittivity. G₀W₀ gives only the slope of the host's gap, on r²SCAN's orbitals and lattice and among 4×2×2 k-points, and warned that its gap or screening isn't converged. Each relaxed cell was searched for lower electronic states, with an open shell's net spin held. A strained one starts from the unstrained structure and magnetic order, so another form may come lower under strain. Dipoles come from the stress less the perfect supercell's, averaged over the defect's own symmetry. Charged formation energies have Kumagai and Oba's correction, with r²SCAN's static permittivity and its slope in the strain. Their dipoles take the band edge's own slope, in place of the program's estimated offset.", "known_error": "Against measurements, and as a share of their mean size, HSE06 missed the volumes of 12 dopants in Si, Ge, GaAs and diamond by 20% on average, the pressure shifts of 16 levels in Si, Ge, GaAs and InP by 19%, and the traceless dipoles of 6 defects in Si and diamond by 26%, with every clear sign right. Most of those levels' shifts are largely the band's own. No other host was checked, and so no oxide or nitride.", "definitions": "Strain and stress are positive in tension. The conventional cell's a lies along x and its b in the plane of x and y, and tensors are listed as xx, yy, zz, yz, xz and xy. The elastic dipole is minus the formation energy's slope in the strain, with the atoms' chemical potentials fixed. The relaxation volume is that energy's slope in the pressure, where 1 Å³ is 6.24 meV/GPa. It's the crystal's change of volume at a fixed number of sites. An atom's listed neighbours are only its nearest, and may leave out bonds that are over about a tenth longer. A charged defect's values depend on where its electrons go, and have the Fermi level tied to the valence band's top unless they name the conduction band. Where a strain splits either edge, dipoles and slopes take its mean, while the series takes the highest valence state and the lowest conduction one. Under biaxial strain the crystal is a film on the named plane with a free face, and under uniaxial stress a bar along the named direction with free sides, both by linear elasticity. The values hold only for the printed form and its copies under the host's symmetry. Any form on an unlike site or along an unlike bond wasn't strained, though it can lie close in energy and have slopes of the other sign.", "notes": ["All the methods share a supercell and k-point that needn't have the host's symmetry. Where an unpaired electron has nearly equal orbitals to choose from, that can pick one or turn the dipole."], "host_crystal": {"space_group": "C2/m", "a_b_c_Å": {"HSE06": [12.279, 3.042, 5.808], "DD-r²SCAN": [12.163, 3.017, 5.77], "r²SCAN": [12.256, 3.04, 5.809]}, "β_in_HSE06_degrees": 103.8, "volume_per_atom_Å3": {"HSE06": 10.53, "DD-r²SCAN": 10.28, "r²SCAN": 10.51}, "bulk_modulus_GPa": {"HSE06": 181, "DD-r²SCAN": 197, "r²SCAN": 181}, "elastic_constants_in_HSE06_GPa": {"C11": 246, "C12": 127, "C13": 135, "C15": -19, "C22": 357, "C23": 81, "C25": 14, "C33": 358, "C35": 8, "C44": 52, "C46": 18, "C55": 76, "C66": 99}, "band_gap_eV": {"HSE06": 4.19, "DD-r²SCAN": 5.74, "r²SCAN": 3.02}, "gap_under_pressure_meV_per_GPa": {"HSE06": 46.3, "DD-r²SCAN": 44.7, "r²SCAN": 45.0, "G₀W₀": 53.8}, "dipole_to_add_per_unit_charge_for_the_conduction_band_in_HSE06_eV": [8.4, 7.8, 9.0, 0.0, -0.6, 0.0]}, "states": [{"charge": 2, "net_spin_μB": 2, "structure_in_HSE06": {"point_group_within_0.04_Å": "m", "in_words": "One Ir has 6 O at 1.92 to 2.02 Å, and lies on a site of Ga, which in the perfect crystal has 6 neighbours at a mean 2.00 Å. The largest moments, in μB, are 1.19 on Ir, 0.19 on O, 0.15 on O and 0.15 on O.", "nearest_atoms_Å": ["Ir 0.00 0.00 0.00", "O -1.88 0.00 -0.36", "O 1.85 0.00 0.54", "O 0.28 1.50 -1.19", "O 0.28 -1.50 -1.19", "O -0.17 -1.51 1.32", "O -0.17 1.51 1.32"]}, "Bader_charges_and_volumes_in_HSE06": "Ir +2.17 e and 11.0 Å³; the perfect host's Ga +2.01 e and 7.7 Å³; the perfect host's O -1.34 e and 12.4 Å³", "elastic_dipole_eV": {"HSE06": [1.4, 5.9, 4.3, 0.0, 0.1, 0.0], "r²SCAN": [1.3, 6.1, 4.7, 0.0, 0.0, 0.0]}, "relaxation_volume_Å3": {"HSE06": 3.1, "DD-r²SCAN": 3.2, "r²SCAN": 3.2}, "relaxation_volume_with_the_Fermi_level_at_the_conduction_band_Å3": {"HSE06": 17.9, "DD-r²SCAN": 17.5, "r²SCAN": 17.6}, "slopes_of_the_formation_energy": {"meV_per_%_of_biaxial_strain": {"(0 0 1)": {"HSE06": -47, "DD-r²SCAN": -54, "r²SCAN": -44}}, "meV_per_%_of_strain_under_uniaxial_stress": {"[1 0 0]": {"HSE06": 16, "DD-r²SCAN": 17, "r²SCAN": 21}}}}, {"charge": 1, "net_spin_μB": 1, "structure_in_HSE06": {"point_group_within_0.04_Å": "m", "in_words": "One Ir has 6 O at 1.95 to 2.04 Å, and lies on a site of Ga, which in the perfect crystal has 6 neighbours at a mean 2.00 Å. The largest moments, in μB, are 0.70 on Ir and 0.12 on O.", "nearest_atoms_Å": ["Ir 0.00 0.00 0.00", "O -1.91 -0.01 -0.41", "O 0.33 1.53 -1.22", "O 1.90 0.00 0.60", "O 0.34 -1.55 -1.23", "O -0.15 -1.53 1.33", "O -0.15 1.54 1.33"]}, "Bader_charges_and_volumes_in_HSE06": "Ir +1.89 e and 11.9 Å³", "elastic_dipole_eV": {"HSE06": [1.6, 4.8, 2.9, 0.0, 0.7, 0.0], "DD-r²SCAN": [2.1, 5.6, 3.6, 0.4, 0.9, 0.1], "r²SCAN": [1.8, 5.3, 3.5, 0.0, 0.7, 0.0]}, "relaxation_volume_Å3": {"HSE06": 2.6, "DD-r²SCAN": 2.9, "r²SCAN": 2.9}, "relaxation_volume_with_the_Fermi_level_at_the_conduction_band_Å3": {"HSE06": 10.0, "DD-r²SCAN": 10.0, "r²SCAN": 10.1}, "slopes_of_the_formation_energy": {"meV_per_%_of_biaxial_strain": {"(0 0 1)": {"HSE06": -47, "DD-r²SCAN": -56, "r²SCAN": -50}}, "meV_per_%_of_strain_under_uniaxial_stress": {"[1 0 0]": {"HSE06": 5, "DD-r²SCAN": 4, "r²SCAN": 7}}}}, {"charge": 0, "net_spin_μB": 0, "structure_in_HSE06": {"point_group_within_0.1_Å": "m", "in_words": "One Ir has 6 O at 2.03 to 2.07 Å, and lies on a site of Ga, which in the perfect crystal has 6 neighbours at a mean 2.00 Å.", "nearest_atoms_Å": ["Ir 0.00 0.00 0.00", "O -1.98 0.00 -0.49", "O 1.93 0.00 0.63", "O 0.34 1.58 -1.25", "O 0.34 -1.58 -1.25", "O -0.15 -1.57 1.33", "O -0.15 1.57 1.33"]}, "Bader_charges_and_volumes_in_HSE06": "Ir +1.50 e and 13.1 Å³", "elastic_dipole_eV": {"HSE06": [3.5, 5.5, 3.1, 0.0, 1.3, 0.0], "DD-r²SCAN": [4.1, 6.4, 3.9, 0.0, 1.3, 0.0], "r²SCAN": [3.7, 6.2, 3.6, 0.0, 1.3, 0.0]}, "relaxation_volume_Å3": {"HSE06": 3.5, "DD-r²SCAN": 3.9, "r²SCAN": 4.0}, "slopes_of_the_formation_energy": {"meV_per_%_of_biaxial_strain": {"(0 0 1)": {"HSE06": -73, "DD-r²SCAN": -83, "r²SCAN": -79}}, "meV_per_%_of_strain_under_uniaxial_stress": {"[1 0 0]": {"HSE06": -12, "DD-r²SCAN": -14, "r²SCAN": -12}}}}], "levels": [{"transition": "(+2/+1)", "above_the_valence_band_eV": {"HSE06": 1.07, "DD-r²SCAN": 1.62, "r²SCAN": 0.5}, "growth_of_its_distance_from_the_valence_band_meV_per_GPa": {"HSE06": -3, "DD-r²SCAN": -2, "r²SCAN": -2}, "growth_of_its_distance_from_the_conduction_band_meV_per_GPa": {"HSE06": 50, "DD-r²SCAN": 47, "r²SCAN": 47}}, {"transition": "(+1/0)", "above_the_valence_band_eV": {"HSE06": 2.31, "DD-r²SCAN": 2.97, "r²SCAN": 1.65}, "growth_of_its_distance_from_the_valence_band_meV_per_GPa": {"HSE06": 6, "DD-r²SCAN": 6, "r²SCAN": 7}, "growth_of_its_distance_from_the_conduction_band_meV_per_GPa": {"HSE06": 40, "DD-r²SCAN": 39, "r²SCAN": 38}}], "agreement_of_the_methods": "Each of the defect's volumes and slopes has 3 methods. Of the 13 that aren't close to zero, they agree on every sign, and their range is a median 11% of the largest size. They agree on the order of the charges' volumes.", "series_in_HSE06": {"hydrostatic_pressure": {"volume_change_%": [-1.5, 0.0, 1.5], "pressure_GPa": [2.8, 0.0, -2.63], "band_gap_eV": [4.316, 4.19, 4.065], "charge_+2": {"change_in_formation_energy_meV": [55, 0, -55], "the_same_at_the_conduction_band_meV": [306, 0, -305], "mean_distance_from_Ir_to_its_6_nearest_O_Å": [1.952, 1.958, 1.963]}, "charge_+1": {"change_in_formation_energy_meV": [46, 0, -43], "the_same_at_the_conduction_band_meV": [172, 0, -168], "mean_distance_from_Ir_to_its_6_nearest_O_Å": [1.993, 1.999, 2.005]}, "charge_0": {"change_in_formation_energy_meV": [61, 0, -59], "mean_distance_from_Ir_to_its_6_nearest_O_Å": [2.04, 2.047, 2.054]}, "(+2/+1)_above_the_valence_band_eV": [1.057, 1.066, 1.078], "(+1/0)_above_the_valence_band_eV": [2.329, 2.314, 2.298]}, "biaxial_strain_on_(0 0 1)": {"strain_%": [-2.0, -1.0, 0.0, 1.0, 2.0], "stress_GPa": [-7.17, -3.62, 0.0, 3.62, 7.17], "volume_change_per_unit_strain": 1.39, "band_gap_eV": [4.386, 4.293, 4.19, 4.038, 3.861], "rise_of_the_valence_top_beyond_its_mean_slope_meV": [-2, -1, 0, 41, 98], "charge_+2": {"change_in_formation_energy_meV": [79, 44, 0, 30, 88], "the_same_at_the_conduction_band_meV": [471, 249, 0, -274, -571], "mean_distance_from_Ir_to_its_6_nearest_O_Å": [1.948, 1.953, 1.958, 1.963, 1.968]}, "charge_+1": {"change_in_formation_energy_meV": [87, 45, 0, -7, -1], "the_same_at_the_conduction_band_meV": [283, 148, 0, -160, -330], "mean_distance_from_Ir_to_its_6_nearest_O_Å": [1.988, 1.994, 1.999, 2.005, 2.01]}, "charge_0": {"change_in_formation_energy_meV": [139, 71, 0, -74, -148], "mean_distance_from_Ir_to_its_6_nearest_O_Å": [2.035, 2.041, 2.047, 2.054, 2.061]}, "(+2/+1)_above_the_valence_band_eV": [1.075, 1.068, 1.066, 1.029, 0.978], "(+1/0)_above_the_valence_band_eV": [2.365, 2.34, 2.314, 2.248, 2.166]}, "uniaxial_stress_along_[1 0 0]": {"strain_%": [-1.0, 0.0, 1.0], "stress_GPa": [-1.6, 0.0, 1.59], "volume_change_per_unit_strain": 0.39, "band_gap_eV": [4.221, 4.19, 4.157], "charge_+2": {"change_in_formation_energy_meV": [-18, 0, 20], "the_same_at_the_conduction_band_meV": [44, 0, -47], "mean_distance_from_Ir_to_its_6_nearest_O_Å": [1.957, 1.958, 1.959]}, "charge_+1": {"change_in_formation_energy_meV": [-5, 0, 8], "the_same_at_the_conduction_band_meV": [25, 0, -25], "mean_distance_from_Ir_to_its_6_nearest_O_Å": [1.998, 1.999, 2.0]}, "charge_0": {"change_in_formation_energy_meV": [13, 0, -12], "mean_distance_from_Ir_to_its_6_nearest_O_Å": [2.046, 2.047, 2.049]}, "(+2/+1)_above_the_valence_band_eV": [1.079, 1.066, 1.055], "(+1/0)_above_the_valence_band_eV": [2.332, 2.314, 2.294]}}, "run_times": ["HSE06 relaxation and search for lower states of the perfect supercell, in the DFT code (170 atoms): 29 s on one H200.", "HSE06 relaxation and search for lower states, in the DFT code, 3 runs (170 atoms): 1,741 to 2,013 s each on 16 vCPUs (AMD EPYC, AMD EPYC 9755, Intel Xeon).", "HSE06 relaxations and searches for lower states under strain of the perfect supercell, in the DFT code, 2 runs (170 atoms): 53 to 57 s each on one H200.", "HSE06 relaxations and searches for lower states under strain of the perfect supercell, in the DFT code (170 atoms): 91 s on one H100.", "HSE06 relaxations and searches for lower states under strain, in the DFT code, 3 runs (170 atoms): 7,211 to 24,285 s each on 16 vCPUs (AMD EPYC, Intel Xeon).", "DD-r²SCAN relaxation and search for lower states of the perfect supercell, in the DFT code (170 atoms): 42 s on one H200.", "DD-r²SCAN relaxation and search for lower states, in the DFT code, 3 runs (170 atoms): 45 to 101 s each on one H100.", "r²SCAN relaxation and search for lower states of the perfect supercell, in the DFT code (170 atoms): 139 s on 8 vCPUs (AMD EPYC).", "r²SCAN relaxation and search for lower states, in the DFT code, 3 runs (170 atoms): 562 to 1,273 s each on 8 vCPUs (Intel Xeon)."]}